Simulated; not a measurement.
{"series": "Reactions with CH3OH in the gas: addition, by its H–CH3O, at a precursor's (CH3)3CN", "what_changes": "the precursor, which may be a fragment of one or the product of its earlier exchanges, and may never have been made", "about": "These values are gathered from the members' own records, and the series may have further members that aren't given here. A pair of members is compared in the methods that have both. The methods disagree on it if two put it in opposite orders, each by more than any stated margin, and it's otherwise too close to tell if one is within that margin. Signs are counted likewise. A percentage is null where the mean size is within the margin. Agreement between methods doesn't show that they're right.", "quantities": [{"quantity": "the reaction's enthalpy at 298 K, in kJ/mol", "methods_and_checks": ["Single points in def2-TZVPD in PySCF, on ωB97X-D3(BJ) structures (or in a few cases ωB97X-V's) that the learned potential OrbMol-v2 proposed, with harmonic thermal terms. Each is one reaction of free molecules in the gas, which was listed by rule, and the pair may react faster in another way. Against measurements on small molecules, ωB97M-V missed three of our five marks. Its reaction enthalpies are off by 7 kJ/mol on average (8%) in 27 cases with no transition metal, which passed, and by 20 (24%) in 14 with one, which missed. Its 16 rates of abstraction are off threefold on average, which passed. Its 12 other rates are off twentyfold, and their changes between like cases by 106%, which missed. The worst are its only two of transition metals: Ti(NMe2)4 with NH3 is ten million times too slow, for no known reason, and Fe(CO)4 with H2, which changes spin, 20,000 times too fast. Its 20 activation energies are off by 7 kJ/mol (42%), which missed. In that order CCSD(T), which lacks that Ti case, is off by 6%, 16%, elevenfold, eightfold and 21%. Four more cases have no calculated rate. Nearly all the rates are of silanes and germanes, and none is of Mo, W, Ru, Rh or Ir, nor of an exchange between centres, a silylation, an addition to an oxo or a transfer of O."], "members": [{"member": "Mo((CH3)3CN)2(N(CH3)2)2 + CH3OH → Mo((CH3)3CNH)((CH3)3CN)(N(CH3)2)2(CH3O)", "note": "Its own record has doubts.", "ωB97M-V": -25.7, "PW6B95-D3(BJ)": -26.9, "PBE0-D3(BJ)": -21.0, "r²SCAN-D4": -36.2}, {"member": "Mo((CH3)3CN)2Cl2 + CH3OH → Mo((CH3)3CNH)((CH3)3CN)(CH3O)Cl2", "note": "Its own record has doubts.", "ωB97M-V": -53.2, "PW6B95-D3(BJ)": -52.4, "PBE0-D3(BJ)": -52.3, "r²SCAN-D4": -64.0}, {"member": "Nb((CH3)3CN)(N(CH3)2)3 + CH3OH → Nb((CH3)3CNH)(N(CH3)2)3(CH3O)", "note": "Its own record has doubts.", "ωB97M-V": -76.9, "PW6B95-D3(BJ)": -72.3, "PBE0-D3(BJ)": -70.8, "r²SCAN-D4": -86.2}, {"member": "Ta((CH3)3CN)(N(CH3)2)3 + CH3OH → Ta((CH3)3CNH)(N(CH3)2)3(CH3O)", "note": "Its own record has doubts.", "ωB97M-V": -112.4, "PW6B95-D3(BJ)": -102.3, "PBE0-D3(BJ)": -101.3, "r²SCAN-D4": -113.6}, {"member": "W((CH3)3CN)2(N(CH3)2)2 + CH3OH → W((CH3)3CNH)((CH3)3CN)(N(CH3)2)2(CH3O)", "note": "Its own record has doubts.", "ωB97M-V": -60.1, "PW6B95-D3(BJ)": -58.9, "PBE0-D3(BJ)": -52.6, "r²SCAN-D4": -64.3}], "agreement": {"margin": 4.0, "all methods": {"on_each_member's_sign": {"agree": 5, "disagree": 0}, "on_each_pair's_order": {"agree": 9, "disagree": 0, "too_close_to_tell": 1}}, "PW6B95-D3(BJ) against ωB97M-V": {"on_each_member's_sign": {"agree": 5, "disagree": 0}, "on_each_pair's_order": {"agree": 10, "disagree": 0}, "mean_difference": 3.1, "mean_absolute_difference_as_percent_of_the_mean_size": 5.5, "mean_absolute_difference_in_changes_between_members_as_percent_of_their_mean_size": 13.4}, "PBE0-D3(BJ) against ωB97M-V": {"on_each_member's_sign": {"agree": 5, "disagree": 0}, "on_each_pair's_order": {"agree": 9, "disagree": 0, "too_close_to_tell": 1}, "mean_difference": 6.06, "mean_absolute_difference_as_percent_of_the_mean_size": 9.2, "mean_absolute_difference_in_changes_between_members_as_percent_of_their_mean_size": 11.8}, "r²SCAN-D4 against ωB97M-V": {"on_each_member's_sign": {"agree": 5, "disagree": 0}, "on_each_pair's_order": {"agree": 9, "disagree": 0, "too_close_to_tell": 1}, "mean_difference": -7.2, "mean_absolute_difference_as_percent_of_the_mean_size": 11.0, "mean_absolute_difference_in_changes_between_members_as_percent_of_their_mean_size": 12.9}}}, {"quantity": "the enthalpy of the fastest path's highest saddle over the free reactants at 298 K, in kJ/mol", "methods_and_checks": ["Single points in def2-TZVPD in PySCF, on ωB97X-D3(BJ) structures (or in a few cases ωB97X-V's) that the learned potential OrbMol-v2 proposed, with harmonic thermal terms. Each is one reaction of free molecules in the gas, which was listed by rule, and the pair may react faster in another way. Against measurements on small molecules, ωB97M-V missed three of our five marks. Its reaction enthalpies are off by 7 kJ/mol on average (8%) in 27 cases with no transition metal, which passed, and by 20 (24%) in 14 with one, which missed. Its 16 rates of abstraction are off threefold on average, which passed. Its 12 other rates are off twentyfold, and their changes between like cases by 106%, which missed. The worst are its only two of transition metals: Ti(NMe2)4 with NH3 is ten million times too slow, for no known reason, and Fe(CO)4 with H2, which changes spin, 20,000 times too fast. Its 20 activation energies are off by 7 kJ/mol (42%), which missed. In that order CCSD(T), which lacks that Ti case, is off by 6%, 16%, elevenfold, eightfold and 21%. Four more cases have no calculated rate. Nearly all the rates are of silanes and germanes, and none is of Mo, W, Ru, Rh or Ir, nor of an exchange between centres, a silylation, an addition to an oxo or a transfer of O."], "members": [{"member": "Mo((CH3)3CN)2(N(CH3)2)2 + CH3OH → Mo((CH3)3CNH)((CH3)3CN)(N(CH3)2)2(CH3O)", "note": "Its own record has doubts.", "ωB97M-V": 42.0, "PW6B95-D3(BJ)": 43.2, "PBE0-D3(BJ)": 40.0, "r²SCAN-D4": 28.8}, {"member": "Mo((CH3)3CN)2Cl2 + CH3OH → Mo((CH3)3CNH)((CH3)3CN)(CH3O)Cl2", "note": "Its own record has doubts.", "ωB97M-V": 37.7, "PW6B95-D3(BJ)": 40.6, "PBE0-D3(BJ)": 34.3, "r²SCAN-D4": 25.0}, {"member": "Nb((CH3)3CN)(N(CH3)2)3 + CH3OH → Nb((CH3)3CNH)(N(CH3)2)3(CH3O)", "note": "Its own record has doubts.", "ωB97M-V": 17.6, "PW6B95-D3(BJ)": 23.2, "PBE0-D3(BJ)": 14.1, "r²SCAN-D4": 0.9}, {"member": "Ta((CH3)3CN)(N(CH3)2)3 + CH3OH → Ta((CH3)3CNH)(N(CH3)2)3(CH3O)", "note": "Its own record has doubts.", "ωB97M-V": 0.4, "PW6B95-D3(BJ)": 8.3, "PBE0-D3(BJ)": -0.6, "r²SCAN-D4": -11.8}, {"member": "W((CH3)3CN)2(N(CH3)2)2 + CH3OH → W((CH3)3CNH)((CH3)3CN)(N(CH3)2)2(CH3O)", "note": "Its own record has doubts.", "ωB97M-V": 26.1, "PBE0-D3(BJ)": 25.1, "r²SCAN-D4": 15.0}], "agreement": {"margin": 4.0, "all methods": {"on_each_member's_sign": {"agree": 3, "disagree": 1, "too_close_to_tell": 1}, "on_each_pair's_order": {"agree": 9, "disagree": 0, "too_close_to_tell": 1}}, "PBE0-D3(BJ) against ωB97M-V": {"on_each_member's_sign": {"agree": 4, "disagree": 0, "too_close_to_tell": 1}, "on_each_pair's_order": {"agree": 10, "disagree": 0}, "mean_difference": -2.18, "mean_absolute_difference_as_percent_of_the_mean_size": 8.8, "mean_absolute_difference_in_changes_between_members_as_percent_of_their_mean_size": 7.2}, "r²SCAN-D4 against ωB97M-V": {"on_each_member's_sign": {"agree": 3, "disagree": 0, "too_close_to_tell": 2}, "on_each_pair's_order": {"agree": 9, "disagree": 0, "too_close_to_tell": 1}, "mean_difference": -13.2, "mean_absolute_difference_as_percent_of_the_mean_size": 53.2, "mean_absolute_difference_in_changes_between_members_as_percent_of_their_mean_size": 11.8}, "PW6B95-D3(BJ) against ωB97M-V": {"on_each_member's_sign": {"agree": 3, "disagree": 0, "too_close_to_tell": 1}, "on_each_pair's_order": {"agree": 5, "disagree": 0, "too_close_to_tell": 1}, "mean_difference": 4.4, "mean_absolute_difference_as_percent_of_the_mean_size": 18.0, "mean_absolute_difference_in_changes_between_members_as_percent_of_their_mean_size": 15.7}}}]}